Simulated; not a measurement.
{"series": "The (100) films of Mo (bcc)", "what_changes": "the thickness", "about": "These values are gathered from the members' own records, and the series may have further members that aren't given here. A pair of members is compared in the methods that have both. The methods disagree on it if two put it in opposite orders, each by more than any stated margin, and it's otherwise too close to tell if one is within that margin. Signs are counted likewise. A percentage is null where the mean size is within the margin. Agreement between methods doesn't show that they're right.", "quantities": [{"quantity": "the ballistic conductance per area along [001], in 1/(fΩ m²)", "methods_and_checks": [{"for": ["0.16 nm, of Mo", "0.47 nm, of Mo3"], "about": "Plane-wave DFT in VASP, for perfect, free-standing cuts through the crystal, relaxed in r²SCAN in their shortest repeat, and scaled to each other method's lattice. Sizes are nominal. The ballistic conductance counts the open channels at 300 K, and isn't a resistivity. It hasn't been checked against measurements."}, {"for": ["0.63 nm, of Mo4", "0.95 nm, of Mo6", "1.10 nm, of Mo7", "1.42 nm, of Mo9", "1.73 nm, of Mo11", "2.37 nm, of Mo15", "3.00 nm, of Mo19", "3.94 nm, of Mo25", "5.05 nm, of Mo32"], "about": "Plane-wave DFT in VASP, for perfect, free-standing cuts through the crystal, relaxed in r²SCAN in their shortest repeat, and scaled to each other method's lattice. PBEsol+SOC has spin–orbit coupling. Sizes are nominal. The ballistic conductance counts the open channels at 300 K, and isn't a resistivity. It hasn't been checked against measurements."}], "members": [{"member": "0.16 nm, of Mo", "note": "The density hadn't fully settled in the relaxation's last step, so the structure and the moments that are listed with it are less sure. It has moments in r²SCAN, unlike the bulk in these runs. r²SCAN tends to overestimate a metal's moments, so they may be too large or spurious.", "r²SCAN": 1.85, "PBEsol": 2.09, "RPBE": 1.57}, {"member": "0.47 nm, of Mo3", "note": "It has moments in r²SCAN, unlike the bulk in these runs. r²SCAN tends to overestimate a metal's moments, so they may be too large or spurious.", "r²SCAN": 1.3, "PBEsol": 1.74, "RPBE": 1.43}, {"member": "0.63 nm, of Mo4", "note": "It has moments in r²SCAN, unlike the bulk in these runs. r²SCAN tends to overestimate a metal's moments, so they may be too large or spurious. The methods differ by over half on the largest moment, which is part of their spread.", "r²SCAN": 1.2, "PBEsol": 1.39, "RPBE": 1.34, "PBEsol+SOC": 1.36}, {"member": "0.95 nm, of Mo6", "r²SCAN": 0.935, "PBEsol": 0.965, "RPBE": 0.923, "PBEsol+SOC": 0.926}, {"member": "1.10 nm, of Mo7", "note": "It has moments in r²SCAN, unlike the bulk in these runs. r²SCAN tends to overestimate a metal's moments, so they may be too large or spurious. The methods differ by over half on the largest moment, which is part of their spread.", "r²SCAN": 0.894, "PBEsol": 1.1, "RPBE": 1.03, "PBEsol+SOC": 0.943}, {"member": "1.42 nm, of Mo9", "r²SCAN": 0.984, "PBEsol": 1.0, "RPBE": 0.961, "PBEsol+SOC": 0.93}, {"member": "1.73 nm, of Mo11", "r²SCAN": 0.873, "PBEsol": 0.928, "RPBE": 0.878, "PBEsol+SOC": 0.858}, {"member": "2.37 nm, of Mo15", "r²SCAN": 0.798, "PBEsol": 0.844, "RPBE": 0.801, "PBEsol+SOC": 0.801}, {"member": "3.00 nm, of Mo19", "r²SCAN": 0.768, "PBEsol": 0.797, "RPBE": 0.759, "PBEsol+SOC": 0.757}, {"member": "3.94 nm, of Mo25", "r²SCAN": 0.782, "PBEsol": 0.847, "RPBE": 0.79, "PBEsol+SOC": 0.805}, {"member": "5.05 nm, of Mo32", "r²SCAN": 0.844, "PBEsol": 0.9, "RPBE": 0.844, "PBEsol+SOC": 0.874}], "agreement": {"margin": 0.04, "all methods": {"on_each_member's_sign": {"agree": 11, "disagree": 0}, "on_each_pair's_order": {"agree": 46, "disagree": 2, "too_close_to_tell": 7}}, "PBEsol against r²SCAN": {"on_each_member's_sign": {"agree": 11, "disagree": 0}, "on_each_pair's_order": {"agree": 46, "disagree": 2, "too_close_to_tell": 7}, "mean_difference": 0.125, "mean_absolute_difference_as_percent_of_the_mean_size": 12.2, "mean_absolute_difference_in_changes_between_members_as_percent_of_their_mean_size": 42.0}, "RPBE against r²SCAN": {"on_each_member's_sign": {"agree": 11, "disagree": 0}, "on_each_pair's_order": {"agree": 47, "disagree": 2, "too_close_to_tell": 6}, "mean_difference": 0.00891, "mean_absolute_difference_as_percent_of_the_mean_size": 6.6, "mean_absolute_difference_in_changes_between_members_as_percent_of_their_mean_size": 35.4}, "PBEsol+SOC against r²SCAN": {"on_each_member's_sign": {"agree": 9, "disagree": 0}, "on_each_pair's_order": {"agree": 28, "disagree": 0, "too_close_to_tell": 8}, "mean_difference": 0.0196, "mean_absolute_difference_as_percent_of_the_mean_size": 4.4, "mean_absolute_difference_in_changes_between_members_as_percent_of_their_mean_size": 43.7}}}, {"quantity": "the ballistic conductance per area along [011], in 1/(fΩ m²)", "methods_and_checks": [{"for": ["0.16 nm, of Mo", "0.47 nm, of Mo3"], "about": "Plane-wave DFT in VASP, for perfect, free-standing cuts through the crystal, relaxed in r²SCAN in their shortest repeat, and scaled to each other method's lattice. Sizes are nominal. The ballistic conductance counts the open channels at 300 K, and isn't a resistivity. It hasn't been checked against measurements."}, {"for": ["0.63 nm, of Mo4", "0.95 nm, of Mo6", "1.10 nm, of Mo7", "1.42 nm, of Mo9", "1.73 nm, of Mo11", "2.37 nm, of Mo15", "3.00 nm, of Mo19", "3.94 nm, of Mo25", "5.05 nm, of Mo32"], "about": "Plane-wave DFT in VASP, for perfect, free-standing cuts through the crystal, relaxed in r²SCAN in their shortest repeat, and scaled to each other method's lattice. PBEsol+SOC has spin–orbit coupling. Sizes are nominal. The ballistic conductance counts the open channels at 300 K, and isn't a resistivity. It hasn't been checked against measurements."}], "members": [{"member": "0.16 nm, of Mo", "note": "The density hadn't fully settled in the relaxation's last step, so the structure and the moments that are listed with it are less sure. It has moments in r²SCAN, unlike the bulk in these runs. r²SCAN tends to overestimate a metal's moments, so they may be too large or spurious.", "r²SCAN": 1.92, "PBEsol": 2.32, "RPBE": 1.72}, {"member": "0.47 nm, of Mo3", "note": "It has moments in r²SCAN, unlike the bulk in these runs. r²SCAN tends to overestimate a metal's moments, so they may be too large or spurious.", "r²SCAN": 1.31, "PBEsol": 1.63, "RPBE": 1.36}, {"member": "0.63 nm, of Mo4", "note": "It has moments in r²SCAN, unlike the bulk in these runs. r²SCAN tends to overestimate a metal's moments, so they may be too large or spurious. The methods differ by over half on the largest moment, which is part of their spread.", "r²SCAN": 1.11, "PBEsol": 1.23, "RPBE": 1.2, "PBEsol+SOC": 1.22}, {"member": "0.95 nm, of Mo6", "r²SCAN": 0.9, "PBEsol": 0.954, "RPBE": 0.904, "PBEsol+SOC": 0.923}, {"member": "1.10 nm, of Mo7", "note": "It has moments in r²SCAN, unlike the bulk in these runs. r²SCAN tends to overestimate a metal's moments, so they may be too large or spurious. The methods differ by over half on the largest moment, which is part of their spread.", "r²SCAN": 0.932, "PBEsol": 1.13, "RPBE": 1.06, "PBEsol+SOC": 0.977}, {"member": "1.42 nm, of Mo9", "r²SCAN": 0.978, "PBEsol": 1.02, "RPBE": 0.967, "PBEsol+SOC": 0.941}, {"member": "1.73 nm, of Mo11", "r²SCAN": 0.879, "PBEsol": 0.943, "RPBE": 0.887, "PBEsol+SOC": 0.871}, {"member": "2.37 nm, of Mo15", "r²SCAN": 0.791, "PBEsol": 0.848, "RPBE": 0.804, "PBEsol+SOC": 0.81}, {"member": "3.00 nm, of Mo19", "r²SCAN": 0.765, "PBEsol": 0.795, "RPBE": 0.755, "PBEsol+SOC": 0.76}, {"member": "3.94 nm, of Mo25", "r²SCAN": 0.769, "PBEsol": 0.844, "RPBE": 0.783, "PBEsol+SOC": 0.808}, {"member": "5.05 nm, of Mo32", "r²SCAN": 0.822, "PBEsol": 0.883, "RPBE": 0.828, "PBEsol+SOC": 0.868}], "agreement": {"margin": 0.03, "all methods": {"on_each_member's_sign": {"agree": 11, "disagree": 0}, "on_each_pair's_order": {"agree": 47, "disagree": 1, "too_close_to_tell": 7}}, "PBEsol against r²SCAN": {"on_each_member's_sign": {"agree": 11, "disagree": 0}, "on_each_pair's_order": {"agree": 50, "disagree": 1, "too_close_to_tell": 4}, "mean_difference": 0.129, "mean_absolute_difference_as_percent_of_the_mean_size": 12.7, "mean_absolute_difference_in_changes_between_members_as_percent_of_their_mean_size": 38.2}, "RPBE against r²SCAN": {"on_each_member's_sign": {"agree": 11, "disagree": 0}, "on_each_pair's_order": {"agree": 49, "disagree": 1, "too_close_to_tell": 5}, "mean_difference": 0.00836, "mean_absolute_difference_as_percent_of_the_mean_size": 4.8, "mean_absolute_difference_in_changes_between_members_as_percent_of_their_mean_size": 24.3}, "PBEsol+SOC against r²SCAN": {"on_each_member's_sign": {"agree": 9, "disagree": 0}, "on_each_pair's_order": {"agree": 29, "disagree": 1, "too_close_to_tell": 6}, "mean_difference": 0.0258, "mean_absolute_difference_as_percent_of_the_mean_size": 4.2, "mean_absolute_difference_in_changes_between_members_as_percent_of_their_mean_size": 36.8}}}, {"quantity": "the excess energy over the bulk and any surplus element, for the nominal surface, as a mean of both faces, in J/m²", "methods_and_checks": [{"for": ["0.16 nm, of Mo", "0.47 nm, of Mo3"], "about": "Plane-wave DFT in VASP, for perfect, free-standing cuts through the crystal, relaxed in r²SCAN in their shortest repeat, and scaled to each other method's lattice. Sizes are nominal. The ballistic conductance counts the open channels at 300 K, and isn't a resistivity. It hasn't been checked against measurements."}, {"for": ["0.63 nm, of Mo4", "0.95 nm, of Mo6", "1.10 nm, of Mo7", "1.42 nm, of Mo9", "1.73 nm, of Mo11", "2.37 nm, of Mo15", "3.00 nm, of Mo19", "3.94 nm, of Mo25", "5.05 nm, of Mo32"], "about": "Plane-wave DFT in VASP, for perfect, free-standing cuts through the crystal, relaxed in r²SCAN in their shortest repeat, and scaled to each other method's lattice. PBEsol+SOC has spin–orbit coupling. Sizes are nominal. The ballistic conductance counts the open channels at 300 K, and isn't a resistivity. It hasn't been checked against measurements."}], "members": [{"member": "0.16 nm, of Mo", "note": "The density hadn't fully settled in the relaxation's last step, so the structure and the moments that are listed with it are less sure. It has moments in r²SCAN, unlike the bulk in these runs. r²SCAN tends to overestimate a metal's moments, so they may be too large or spurious.", "r²SCAN": 3.71, "PBEsol": 4.39, "RPBE": 3.57}, {"member": "0.47 nm, of Mo3", "note": "It has moments in r²SCAN, unlike the bulk in these runs. r²SCAN tends to overestimate a metal's moments, so they may be too large or spurious.", "r²SCAN": 3.6, "PBEsol": 3.78, "RPBE": 3.21}, {"member": "0.63 nm, of Mo4", "note": "It has moments in r²SCAN, unlike the bulk in these runs. r²SCAN tends to overestimate a metal's moments, so they may be too large or spurious. The methods differ by over half on the largest moment, which is part of their spread.", "r²SCAN": 3.45, "PBEsol": 3.57, "RPBE": 3.0}, {"member": "0.95 nm, of Mo6", "r²SCAN": 3.45, "PBEsol": 3.54, "RPBE": 2.98}, {"member": "1.10 nm, of Mo7", "note": "It has moments in r²SCAN, unlike the bulk in these runs. r²SCAN tends to overestimate a metal's moments, so they may be too large or spurious. The methods differ by over half on the largest moment, which is part of their spread.", "r²SCAN": 3.54, "PBEsol": 3.61, "RPBE": 3.06}, {"member": "1.42 nm, of Mo9", "r²SCAN": 3.54, "PBEsol": 3.61, "RPBE": 3.06}, {"member": "1.73 nm, of Mo11", "r²SCAN": 3.5, "PBEsol": 3.57, "RPBE": 3.02}, {"member": "2.37 nm, of Mo15", "r²SCAN": 3.5, "PBEsol": 3.58, "RPBE": 3.03}, {"member": "3.00 nm, of Mo19", "r²SCAN": 3.5, "PBEsol": 3.57, "RPBE": 3.02}, {"member": "3.94 nm, of Mo25", "r²SCAN": 3.51, "PBEsol": 3.58, "RPBE": 3.03}, {"member": "5.05 nm, of Mo32", "r²SCAN": 3.52, "PBEsol": 3.6, "RPBE": 3.04}], "agreement": {"margin": 0.03, "all methods": {"on_each_member's_sign": {"agree": 11, "disagree": 0}, "on_each_pair's_order": {"agree": 30, "disagree": 0, "too_close_to_tell": 25}}, "PBEsol against r²SCAN": {"on_each_member's_sign": {"agree": 11, "disagree": 0}, "on_each_pair's_order": {"agree": 30, "disagree": 0, "too_close_to_tell": 25}, "mean_difference": 0.144, "mean_absolute_difference_as_percent_of_the_mean_size": 4.1, "mean_absolute_difference_in_changes_between_members_as_percent_of_their_mean_size": 174.1}, "RPBE against r²SCAN": {"on_each_member's_sign": {"agree": 11, "disagree": 0}, "on_each_pair's_order": {"agree": 33, "disagree": 0, "too_close_to_tell": 22}, "mean_difference": -0.436, "mean_absolute_difference_as_percent_of_the_mean_size": 12.4, "mean_absolute_difference_in_changes_between_members_as_percent_of_their_mean_size": 102.8}}}]}